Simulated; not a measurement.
{"series": "Adsorption of PH3 on the hydroxylated (100) faces of Si and Ge", "what_changes": "the share of Ge", "about": "These values are gathered from the members' own records, and the series may have further members that aren't given here. A pair of members is compared in the methods that have both. The methods disagree on it if two put it in opposite orders, each by more than any stated margin, and it's otherwise too close to tell if one is within that margin. Signs are counted likewise. A percentage is null where the mean size is within the margin. Agreement between methods doesn't show that they're right.", "quantities": [{"quantity": "adsorption energy, in eV", "methods_and_checks": ["Plane-wave PAW DFT, with one adsorbate in a periodic slab's cell. A learned potential proposed the poses, r²SCAN+rVV10 relaxed the best, and the other functionals took its lowest structure, which they relaxed again on metals and left as it was elsewhere, so another form may be lower in them. Each value is for the lowest structure found in which the adsorbate stays whole, counted from the clean slab and the free adsorbate, and is negative for binding. A member that reacted in every start, or in effect in its lowest structure, is missing. Reactions weren't searched for and no barrier was calculated, so a member with no remark on a lower product may be only metastable too. Members can also differ in their cell, as each one's coverage shows, and unlike surfaces in their slab's thickness and in how fully they're ended."], "members": [{"member": "Si(100)-(2×1), with one OH and one H on each dimer, and every OH on the same side of the row", "note": "0.8 per nm²; no bond to the surface; counted from a metastable form of the clean slab; its class is unchecked against measurements", "r²SCAN+rVV10": -0.32, "rev-vdW-DF2": -0.33, "RPBE-D3": -0.29, "HSE06-D3": -0.39, "ωB97M-V": -0.31}, {"member": "Si₀.₅Ge₀.₅(100), with OH on each dimer's Si and H on its Ge, on alternate sides of the row", "note": "0.8 per nm²; no bond to the surface; its class is unchecked against measurements", "r²SCAN+rVV10": -0.33, "rev-vdW-DF2": -0.32, "RPBE-D3": -0.31, "HSE06-D3": -0.4, "ωB97M-V": -0.32}, {"member": "Ge(100)-(2×1), with one OH and one H on each dimer, and every OH on the same side of the row", "note": "0.8 per nm²; no bond to the surface; its class is unchecked against measurements", "r²SCAN+rVV10": -0.34, "rev-vdW-DF2": -0.33, "RPBE-D3": -0.31, "HSE06-D3": -0.38, "ωB97M-V": -0.32}], "agreement": {"margin": 0.05, "all methods": {"on_each_member's_sign": {"agree": 3, "disagree": 0}, "on_each_pair's_order": {"agree": 0, "disagree": 0, "too_close_to_tell": 3}}, "rev-vdW-DF2 against r²SCAN+rVV10": {"on_each_member's_sign": {"agree": 3, "disagree": 0}, "on_each_pair's_order": {"agree": 0, "disagree": 0, "too_close_to_tell": 3}, "mean_difference": 0.00333, "mean_absolute_difference_as_percent_of_the_mean_size": 3.0, "mean_absolute_difference_in_changes_between_members_as_percent_of_their_mean_size": null}, "RPBE-D3 against r²SCAN+rVV10": {"on_each_member's_sign": {"agree": 3, "disagree": 0}, "on_each_pair's_order": {"agree": 0, "disagree": 0, "too_close_to_tell": 3}, "mean_difference": 0.0267, "mean_absolute_difference_as_percent_of_the_mean_size": 8.1, "mean_absolute_difference_in_changes_between_members_as_percent_of_their_mean_size": null}, "HSE06-D3 against r²SCAN+rVV10": {"on_each_member's_sign": {"agree": 3, "disagree": 0}, "on_each_pair's_order": {"agree": 0, "disagree": 0, "too_close_to_tell": 3}, "mean_difference": -0.06, "mean_absolute_difference_as_percent_of_the_mean_size": 18.2, "mean_absolute_difference_in_changes_between_members_as_percent_of_their_mean_size": null}, "ωB97M-V against r²SCAN+rVV10": {"on_each_member's_sign": {"agree": 3, "disagree": 0}, "on_each_pair's_order": {"agree": 0, "disagree": 0, "too_close_to_tell": 3}, "mean_difference": 0.0133, "mean_absolute_difference_as_percent_of_the_mean_size": 4.0, "mean_absolute_difference_in_changes_between_members_as_percent_of_their_mean_size": null}}}]}